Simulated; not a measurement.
{"formula": "Mn12N5", "space_group": "P-31m", "property": "magnetic ground state among collinear orders", "method": {"name": "r²SCAN", "program": "dft", "known_error": "On metals of V to Ni other than oxides and halides in our tests, it told rightly whether a magnet has a net moment or is an antiferromagnet in 82 of 96, made strong magnets' net moments 14% too large on average, and gave moments to 13 of 22 that have no magnetic order. Its competing phases and elements may have used any of our builds. Put on one zero, their energies agreed within 0.13 meV per atom in nine of ten, but about one magnetic run in fifty ended in another state."}, "notes": ["The moments are spins alone, and a site's is that within a sphere whose radius is about 0.4 of its atom's shortest bond.", "A label such as Mn1 counts that element's sites, in the structure's order.", "The polarisation is averaged over about 0.1 eV.", "Moments that are too large can reverse the polarisation's sign, as they do in iron.", "In our tests r²SCAN made most magnetic metals' net moments too large, a few by over half. A weak moment can be several times too large, and even a large one may not be real.", "r²SCAN's large moments on Mn made several metals' volumes over 5% too large in our tests."], "caution": "Some of these results are doubtful; see the notes after them.", "structure": {"cell": {"a": 9.896, "c": 4.604}, "sites": [["Mn", "6k", 0.167, 0, 0.2468], ["Mn", "6k", 0.3356, 0, 0.7478], ["Mn", "12l", 0.168, 0.5006, 0.2456], ["N", "1a", 0, 0, 0], ["N", "3f", 0.5, 0, 0], ["N", "6j", 0.1692, 0.8308, 0.5]], "relaxed_in": "r²SCAN", "starting_structure": "a guess, made by putting other elements into another crystal's structure, and relaxing or resizing it with learned potentials"}, "values": {"magnetic_order": "ferrimagnetic", "kind_of_order_is_decided_in_this_method": true, "net_moment_μB_per_formula_unit": 0.2, "magnetisation_T": 0.012, "site_moments_μB": {"Mn1": [3.08, -3.16], "Mn2": [3.08, 3.03], "Mn3": [3.26, -3.01, -3.09], "N1": 0.07, "N2": [0.05, -0.06], "N3": [0.05, -0.03]}, "spin_polarisation_at_fermi_level_percent": 4, "list_of_orders": [{"order": "the ground state's order (spins opposed in 2/3 of the other Mn3–Mn3 pairs at 2.79 Å, 2/3 of the bridged Mn3–Mn3 pairs at 2.80 Å, 2/3 of the Mn2–Mn3 pairs at 2.82 Å, 2/3 at 2.84 Å, none of the Mn2–Mn2 pairs at 4.00 Å, none of the Mn1–Mn1 pairs at 4.01 Å and none of the bridged Mn3–Mn3 pairs at 4.02 Å)", "energy_meV_per_magnetic_atom": -180}, {"order": "spins opposed in 2/3 of the other Mn3–Mn3 pairs at 2.79 Å, none of the bridged Mn3–Mn3 pairs at 2.80 Å, all of the Mn2–Mn3 pairs at 2.82 Å, 7/9 at 2.84 Å, none of the Mn2–Mn2 pairs at 4.00 Å, none of the Mn1–Mn1 pairs at 4.01 Å and none of the bridged Mn3–Mn3 pairs at 4.02 Å", "energy_meV_per_magnetic_atom": -149}, {"order": "spins opposed in none of the other Mn3–Mn3 pairs at 2.79 Å, none of the bridged Mn3–Mn3 pairs at 2.80 Å, all of the Mn2–Mn3 pairs at 2.82 Å, all at 2.84 Å, none of the Mn2–Mn2 pairs at 4.00 Å, none of the Mn1–Mn1 pairs at 4.01 Å and none of the bridged Mn3–Mn3 pairs at 4.02 Å", "energy_meV_per_magnetic_atom": -126}, {"order": "spins opposed in all of the other Mn3–Mn3 pairs at 2.79 Å, all of the bridged Mn3–Mn3 pairs at 2.80 Å, none of the Mn2–Mn3 pairs at 2.82 Å, 2/3 at 2.84 Å, all of the Mn2–Mn2 pairs at 4.00 Å, all of the Mn1–Mn1 pairs at 4.01 Å and all of the bridged Mn3–Mn3 pairs at 4.02 Å", "energy_meV_per_magnetic_atom": -104}, {"order": "parallel spins", "energy_meV_per_magnetic_atom": 0}]}, "ground_state": {"method": "r²SCAN", "program": "dft", "energy_above_hull_meV_per_atom": 44}, "notes_on_the_results": {"notes": ["By their coarse meshes of k-points, the list's energies can be several meV off.", "Spins are opposed in 2/3 of the Mn3–Mn3 pairs at 2.79 Å and in 2/3 of the Mn1–Mn1 pairs at 2.81 Å. The pairs that N bridges at over 140° are Mn–N–Mn at 4.03 Å (178 to 180°), all parallel.", "This is the lowest state found from 106 collinear starts. The list's distances and energies, per Mn, are from rougher runs with fewer k-points, on one structure close to the final one. With the two compared states relaxed and with the full k-points, this state lies 142 meV per Mn below parallel spins. The list leaves out further states, from −124 up.", "By our own fit to the orders' energies, the couplings compete. So a non-collinear order, which this search leaves out, is likely to be lower.", "In its magnetic order, a distortion strains the crystal by up to 0.9% and shifts atoms by up to 0.06 Å, which is averaged out in the structure that is given. Before that averaging, 1/3 of Mn1 has 3 N (1 at 1.95 and 2 at 2.09 Å) and 2/3 has 3 N (1 at 2.02, 1 at 2.03 and 1 at 2.04 Å); 1/3 of Mn3 has 2 N at 1.97 and 2.02 Å, 1/3 has 2 N at 2.02 and 2.04 Å and 1/3 has 2 N at 1.94 and 2.01 Å; 1/3 of Mn2 has 3 N (1 at 1.96 and 2 at 2.03 Å) and 2/3 has 3 N (1 at 1.99, 1 at 2.02 and 1 at 2.03 Å)."]}}